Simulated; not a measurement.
{"material": "Li2PdAl", "structure_type": "space group F-43m", "space_group": "F-43m (216)", "method": "Plane-wave PAW DFT, on a perfect, fully ordered crystal. r²SCAN, PBEsol and RPBE each relaxed it at 0 K within its space group, and searched its primitive cell for a lower electronic or magnetic state. Each keeps its own lattice. The main method is r²SCAN, whose lattice and moments any further method takes, with no such search. Spin–orbit coupling is left out unless it's named. The values are thermal means at 295 K over the interpolated bands' Fermi surface, of both spins. ρλ is the resistivity times the mean free path if every state has the same path, and at equal specularity and reflection a lower one usually means that walls and grain boundaries cost less. Its mean is that of the mean conductivity. The ballistic conductance is per area of the named plane. Sheets are counted in the double-zone scheme where the space group sticks bands together. These values have no lab check of their own.", "conventional_cell_by_method": {"r²SCAN": {"a_A": 6.0675}, "PBEsol": {"a_A": 6.0355}, "RPBE": {"a_A": 6.1697}}, "primitive_cell_in_r²SCAN": {"vectors_A": [[0.0, 3.0337, 3.0337], [3.0337, 0.0, 3.0337], [3.0337, 3.0337, 0.0]], "fractional_sites": [["Li", 0.0, 0.0, 0.0], ["Li", 0.25, 0.25, 0.25], ["Pd", 0.5, 0.5, 0.5], ["Al", 0.75, 0.75, 0.75]]}, "by_method": {"r²SCAN": {"rho_lambda_1e-16_ohm_m2": 8.25, "ballistic_conductance_1e15_S_m2": {"(001)": 0.936, "(110)": 0.887, "(111)": 0.906, "mean over all planes": 0.909}, "area_of_both_spins_per_A2": 37.0, "mean_speed_1e5_m_s": 9.78, "states_per_eV_and_atom": 0.348}, "PBEsol": {"rho_lambda_1e-16_ohm_m2": 8.17, "ballistic_conductance_1e15_S_m2": {"(001)": 0.947, "(110)": 0.897, "(111)": 0.914, "mean over all planes": 0.918}, "area_of_both_spins_per_A2": 37.4, "mean_speed_1e5_m_s": 9.27, "states_per_eV_and_atom": 0.366}, "RPBE": {"rho_lambda_1e-16_ohm_m2": 8.52, "ballistic_conductance_1e15_S_m2": {"(001)": 0.907, "(110)": 0.858, "(111)": 0.879, "mean over all planes": 0.88}, "area_of_both_spins_per_A2": 35.9, "mean_speed_1e5_m_s": 9.07, "states_per_eV_and_atom": 0.382}, "r²SCAN with spin–orbit coupling": {"rho_lambda_1e-16_ohm_m2": 8.29, "ballistic_conductance_1e15_S_m2": {"(001)": 0.931, "(110)": 0.883, "(111)": 0.903, "mean over all planes": 0.904}, "area_of_both_spins_per_A2": 36.9, "mean_speed_1e5_m_s": 9.72, "states_per_eV_and_atom": 0.348}, "LAK": {"rho_lambda_1e-16_ohm_m2": 8.21, "ballistic_conductance_1e15_S_m2": {"(001)": 0.94, "(110)": 0.893, "(111)": 0.912, "mean over all planes": 0.914}, "area_of_both_spins_per_A2": 37.3, "mean_speed_1e5_m_s": 9.9, "states_per_eV_and_atom": 0.344}, "TASK": {"rho_lambda_1e-16_ohm_m2": 8.28, "ballistic_conductance_1e15_S_m2": {"(001)": 0.933, "(110)": 0.883, "(111)": 0.903, "mean over all planes": 0.905}, "area_of_both_spins_per_A2": 36.9, "mean_speed_1e5_m_s": 10.6, "states_per_eV_and_atom": 0.32}, "HSE06": {"rho_lambda_1e-16_ohm_m2": 8.18, "ballistic_conductance_1e15_S_m2": {"(001)": 0.942, "(110)": 0.895, "(111)": 0.917, "mean over all planes": 0.917}, "area_of_both_spins_per_A2": 37.4, "mean_speed_1e5_m_s": 10.9, "states_per_eV_and_atom": 0.312}}, "mean_rho_lambda": {"range_across_methods_as_percent_of_their_mean": 4.3, "over_copper's_in_the_same_functional": {"r²SCAN": 1.26, "PBEsol": 1.25, "RPBE": 1.23, "r²SCAN with spin–orbit coupling": 1.26, "LAK": 1.24, "TASK": 1.26, "HSE06": 1.24}}, "sheets_in_r²SCAN_at_0_K_with_at_least_1_percent_of_the_area": [{"copies": 1, "form": "open", "percent_of_the_area": 47.0, "mean_speed_1e5_m_s": 10.4}, {"copies": 1, "form": "open", "percent_of_the_area": 32.0, "mean_speed_1e5_m_s": 7.03}, {"copies": 1, "form": "closed, around holes", "percent_of_the_area": 21.0, "mean_speed_1e5_m_s": 12.5}], "percent_of_the_projected_states_within_0.1_eV_of_the_Fermi_level_in_r²SCAN": {"Li s": 7, "Li p": 5, "Pd s": 4, "Pd p": 4, "Pd d": 18, "Al s": 5, "Al p": 57}, "run_times": ["r²SCAN relaxation of the crystal, with a search for lower electronic states, in the DFT code (4 atoms): 15 s on 32 vCPUs (AMD EPYC).", "PBEsol relaxation of the crystal, with a search for lower electronic states, in the DFT code (4 atoms): 12 s on 32 vCPUs (AMD EPYC).", "RPBE relaxation of the crystal, with a search for lower electronic states, in the DFT code (4 atoms): 27 s on 32 vCPUs (AMD EPYC).", "r²SCAN Fermi surface, in the DFT code (4 atoms): 8 s on 16 vCPUs (AMD EPYC).", "PBEsol Fermi surface, in the DFT code (4 atoms): 7 s on 16 vCPUs (Intel Xeon 6975P-C).", "RPBE Fermi surface, in the DFT code (4 atoms): 8 s on 16 vCPUs (Intel Xeon 6975P-C).", "r²SCAN with spin–orbit coupling Fermi surface, in the DFT code (4 atoms): 14 s on 16 vCPUs (AMD EPYC).", "LAK Fermi surface, in the DFT code (4 atoms): 7 s on 16 vCPUs (AMD EPYC).", "TASK Fermi surface, in the DFT code (4 atoms): 6 s on 16 vCPUs (AMD EPYC).", "HSE06 Fermi surface, in the DFT code (4 atoms): 25 s on 16 vCPUs (Intel Xeon 6975P-C)."]}